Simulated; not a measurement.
{"material": "Cmc2₁ SrBi₂Ta₂O₉(100) on Pnma SrHfO₃(010)", "family": "junctions of semiconductors and insulators", "design": {"substrate": "SrHfO3", "film": "SrBi2Ta2O9", "fit": 1}, "method": "One abrupt interface between two stoichiometric slabs in vacuum, at 0 K, with the film strained to the substrate. Indices are on the axes of each space group's standard setting. Each crystal was relaxed beforehand in r²SCAN+rVV10 in VASP. The learned potential PET-MAD ranked its faces and endings, and with D3 chose the arrangement, and but for magnetic metals and some other magnets set the film's thinning and inner displacements and each slab's far face, which DFT holds as they are. r²SCAN+rVV10 in our DFT code (PAW, 480 eV, dipole correction) relaxed up to 6 Å on each side of the interface, and the same atoms of each slab alone, for up to three pairs of endings. The values are those of the pair with the highest work of separation less the cost of its two cuts, which is the potential's less what the bare slabs gain in DFT. Band edges are those of the unstrained bulk crystals in HSE06, plus any spin–orbit shift from r²SCAN in VASP, lined up by the atoms' potentials in each slab's middle, and followed to the interface along any field there.", "check_against_measurements": {"summary": "The valence offsets were compared with published measurements on 103 pairs, whatever face was measured, and the conduction offsets on 40, many of them derived from measured gaps. They were 0.91 and 0.93 eV off (root mean square). Half of the valence offsets were within 0.38 eV, but 19 missed by over 1 eV, and the worst by 3.9 eV. Sorted afterwards, those with a face that is said to be made neutral by a partly filled plane, or with a warning of a field, did no better than predicting no change, and those with a gap of over 6 eV were about 1.2 eV off. The work and the dipole are unchecked. About a fifth of the library was added after this comparison: most of its magnets, ordered alloys and semimetals, every crystal of over 24 atoms, and those with Pr, Nd or a noble gas.", "properties": {"valence offset": {"bar": "missed, with a mean error in a change of 0.92 eV, against a bar of 0.35 and 1.76 for predicting no change", "least_change_taken_as_resolved": "0.95 eV"}, "conduction offset": {"bar": "missed, with a mean error in a change of 0.70 eV, against a bar of 0.35 and 1.42 for predicting no change", "least_change_taken_as_resolved": "0.95 eV"}}}, "known_limit": "Our DFT code often warns that a k-mesh, which is shifted off Γ, lacks the crystal's symmetry. For 107 bulk crystals with that warning, the HSE06 gaps were within 0.1 eV of VASP's. Its effect on the slabs is untested.", "warnings": ["Only those faces of SrBi₂Ta₂O₉ that have small cells were tried, so it may have one of lower energy.", "Nothing tests how far the two crystals would react in time, or whether this interface could be grown. Other faces, endings or oxygen contents can give very different values."], "caution": "Some of these results are doubtful; see the notes after them.", "substrate": {"formula": "SrHfO3", "space_group": "Pnma", "lattice_lengths_A": [5.779, 8.146, 5.761], "face": "(010)", "cells_in_the_ending": 1, "outer_planes_before_relaxing": "Sr₂O₂, Hf₂O₂ at 1.9 Å, O₂ at 2.3 Å", "on_the_relaxed_bare_face": "each element's outermost atom lies at a depth of 0.0 Å for O, 0.1 Å for Sr and 2.0 Å for Hf", "hse06_gap_eV": 5.74, "r2scan_rvv10_gap_without_spin_orbit_coupling_eV": 4.77, "spin_orbit_coupling_included": true, "bare_ionisation_energy_eV": 5.27, "bare_electron_affinity_eV": -0.47}, "film": {"formula": "SrBi2Ta2O9", "space_group": "Cmc2_1", "lattice_lengths_A": [24.755, 5.533, 5.518], "face": "(100)", "cells_in_the_ending": 1, "outer_planes_before_relaxing": "O₂, Bi₂ at 1.3 Å, O₂ at 2.3 Å (the cut goes through a plane of O₄, and leaves it partly filled, with O₂)", "on_the_relaxed_bare_face": "each element's outermost atom lies at a depth of 0.0 Å for O, 1.1 Å for Bi, 4.2 Å for Ta and 6.2 Å for Sr", "note": "The lattice lengths are the unstrained crystal's, and the bare levels the strained film's.", "hse06_gap_eV": 3.74, "r2scan_rvv10_gap_without_spin_orbit_coupling_eV": 2.9, "spin_orbit_coupling_included": true, "bare_ionisation_energy_eV": 8.66, "bare_electron_affinity_eV": 4.93}, "fit": "1 cell of SrBi₂Ta₂O₉(100) on 1 of SrHfO₃(010), with [001] along [001], in 33.3 Å² and 106 atoms; the film is strained by +4.4% and +4.4% in the plane and −3.1% along its normal", "values": {"valence_offset_eV": 0.35, "conduction_offset_eV": -1.65, "work_of_separation_J_per_m2": 1.72, "shortest_distance_across_A": 2.32, "interface_dipole_eV": 3.74, "alignment": "straddling (type I), with the lower conduction edge in SrBi₂Ta₂O₉ and the higher valence edge in SrBi₂Ta₂O₉"}, "standard_errors": {}, "definitions": {"valence_offset_eV": "The film's valence edge less the substrate's.", "conduction_offset_eV": "The film's conduction edge less the substrate's.", "work_of_separation_J_per_m2": "The energy to part the interface into two relaxed slabs, with the film still strained.", "shortest_distance_across_A": "The shortest distance between an atom of the substrate and one of the film.", "interface_dipole_eV": "How far joining raises the film's levels against the substrate's, from where a common vacuum level puts them."}, "search": ["the learned potential PET-MAD, with D3's dispersion, relaxed 32 placings of 2 pairs of endings, and has a work of separation of 1.72 J/m² for this one", "SrHfO₃ ends, before relaxing and in one cell of its face, in Sr₂O₂, Hf₂O₂ at 1.9 Å, O₂ at 2.3 Å", "SrBi₂Ta₂O₉ ends, before relaxing and in one cell of its face, in O₂, Bi₂ at 1.3 Å, O₂ at 2.3 Å (the cut goes through a plane of O₄, and leaves it partly filled, with O₂)"], "other_endings": ["in the same DFT with SrHfO₃ ending in Hf₂O₂, O₂ at 0.6 Å, Sr₂O₂ at 2.3 Å, which ranks 0.12 J/m² behind: valence offset −0.53 eV, conduction offset −2.54 eV, dipole +1.33 eV and work of separation 1.60 J/m², with a bare ionisation energy of 6.80 eV for SrHfO₃ and O–Hf nearest across (its joined cell's furthest atom, of O, moved 0.77 Å; less sure, for a slab that may have changed form)"], "bonding": "shortest distance across 2.32 Å (Bi–O, the film's atom first); contacts within 1.17 times their covalent radii and 0.7 Å of both atoms' shortest: Bi–O 6.0 per nm² at 2.32 Å, O–Sr 12.0 per nm² at 2.44–2.51 Å", "structure": {"cell_A": [[5.761, 0.0, 0.0], [0.0, 5.779, 0.0], [0.0, 0.0, 57.6]], "symbols": "O O Hf Hf O O Sr Sr O O O O Hf Hf O O Sr Sr O O O O Hf Hf O O Sr Sr O O O O Hf Hf O O Sr Sr O O O O Hf Hf O O Sr Sr O O O O Bi Bi O O Ta Ta O O O O Sr Sr O O O O O O Ta Ta O O Bi Bi O O O O Bi Bi O O Ta Ta O O O O Sr Sr O O O O Ta Ta O O O O Bi Bi O O", "substrate_atoms": 50, "positions_from_the_learned_potential_A": [[4.23, 1.35, 6.96], [4.41, 4.24, 6.95], [2.94, 2.9, 7.21], [5.71, 0.01, 7.21], [1.5, 4.38, 7.39], [1.38, 1.49, 7.39], [2.84, 0.08, 9.02], [0.04, 2.96, 9.02], [3.25, 2.84, 9.15], [5.4, 5.72, 9.14], [1.24, 1.65, 10.89], [1.64, 4.54, 10.89], [0.01, 5.77, 11.19], [2.87, 2.88, 11.19], [4.5, 4.15, 11.47], [4.14, 1.26, 11.47], [2.91, 5.64, 13.21], [5.73, 2.75, 13.21], [2.49, 2.97, 13.21], [0.39, 0.08, 13.21], [4.14, 1.26, 14.96], [4.5, 4.15, 14.96], [2.88, 2.89, 15.25], [0.0, 0.0, 15.25], [1.62, 4.52, 15.54], [1.26, 1.63, 15.54], [2.85, 0.14, 17.29], [0.03, 3.03, 17.29], [3.27, 2.81, 17.29], [5.37, 5.7, 17.29], [1.26, 1.63, 19.03], [1.62, 4.52, 19.03], [0.0, 0.0, 19.32], [2.88, 2.89, 19.32], [4.5, 4.15, 19.62], [4.14, 1.26, 19.62], [2.88, 5.65, 21.35], [5.75, 2.82, 21.37], [2.58, 3.06, 21.36], [0.33, 5.71, 21.36], [4.14, 1.26, 23.09], [4.5, 4.16, 23.41], [2.87, 2.85, 23.42], [0.04, 0.02, 23.43], [1.63, 4.51, 23.64], [1.22, 1.67, 23.32], [3.02, 0.03, 25.27], [0.11, 2.88, 25.26], [2.84, 2.43, 25.49], [5.62, 0.47, 25.48], [4.39, 1.25, 50.65], [1.51, 1.69, 50.65], [2.81, 0.59, 49.52], [5.69, 2.33, 49.51], [0.19, 0.55, 48.29], [3.07, 2.36, 48.29], [5.75, 0.02, 46.49], [2.87, 2.89, 46.48], [1.62, 4.35, 46.53], [4.5, 4.34, 46.53], [4.44, 1.38, 46.08], [1.56, 1.53, 46.08], [0.0, 2.92, 44.49], [2.88, 5.77, 44.49], [3.14, 3.14, 44.49], [0.25, 5.55, 44.49], [1.55, 1.54, 42.83], [4.43, 1.38, 42.82], [4.51, 4.33, 42.47], [1.63, 4.36, 42.47], [2.87, 2.9, 42.48], [5.75, 0.01, 42.48], [3.16, 2.55, 40.66], [0.28, 0.37, 40.66], [5.36, 2.66, 39.69], [2.48, 0.26, 39.69], [4.24, 4.2, 38.53], [1.36, 4.49, 38.53], [1.36, 1.6, 38.46], [4.24, 1.31, 38.45], [2.48, 3.14, 37.3], [5.36, 5.55, 37.29], [0.27, 3.26, 36.33], [3.16, 5.43, 36.32], [5.75, 2.9, 34.51], [2.87, 0.01, 34.51], [1.63, 1.48, 34.51], [4.51, 1.43, 34.52], [4.43, 4.26, 34.16], [1.55, 4.43, 34.16], [0.0, 0.03, 32.5], [2.88, 2.88, 32.5], [3.14, 0.26, 32.5], [0.25, 2.66, 32.5], [1.56, 4.41, 30.85], [4.44, 4.27, 30.85], [2.87, 0.01, 30.49], [5.75, 2.9, 30.49], [4.49, 1.45, 30.47], [1.61, 1.46, 30.47], [3.1, 5.4, 28.67], [0.21, 3.29, 28.67], [5.74, 5.43, 27.65], [2.86, 3.25, 27.65], [1.51, 4.45, 26.63], [4.39, 4.24, 26.63]], "relaxed_positions_A": [[4.23, 1.35, 6.96], [4.41, 4.24, 6.95], [2.94, 2.9, 7.21], [5.71, 0.01, 7.21], [1.5, 4.38, 7.39], [1.38, 1.49, 7.39], [2.84, 0.08, 9.02], [0.04, 2.96, 9.02], [3.25, 2.84, 9.15], [5.4, 5.72, 9.14], [1.24, 1.65, 10.89], [1.64, 4.54, 10.89], [0.01, 5.77, 11.19], [2.87, 2.88, 11.19], [4.5, 4.15, 11.47], [4.14, 1.26, 11.47], [2.91, 5.64, 13.21], [5.73, 2.75, 13.21], [2.49, 2.97, 13.21], [0.39, 0.08, 13.21], [4.14, 1.26, 14.96], [4.5, 4.15, 14.96], [2.88, 2.89, 15.25], [0.0, 0.0, 15.25], [1.62, 4.52, 15.54], [1.26, 1.63, 15.54], [2.85, 0.14, 17.29], [0.03, 3.03, 17.29], [3.27, 2.81, 17.29], [5.37, 5.7, 17.29], [1.26, 1.63, 19.03], [1.62, 4.52, 19.03], [0.0, 0.0, 19.32], [2.88, 2.89, 19.32], [4.5, 4.15, 19.62], [4.14, 1.26, 19.62], [2.89, 5.64, 21.35], [5.75, 2.81, 21.37], [2.58, 3.05, 21.37], [0.32, 5.71, 21.37], [4.13, 1.25, 23.1], [4.5, 4.16, 23.41], [2.88, 2.84, 23.42], [0.04, 0.02, 23.42], [1.63, 4.51, 23.64], [1.22, 1.67, 23.32], [3.02, 0.02, 25.26], [0.12, 2.88, 25.26], [2.83, 2.43, 25.49], [5.62, 0.47, 25.49], [4.39, 1.24, 50.67], [1.51, 1.68, 50.67], [2.81, 0.59, 49.54], [5.69, 2.33, 49.53], [0.19, 0.55, 48.31], [3.07, 2.36, 48.31], [5.75, 0.02, 46.5], [2.87, 2.89, 46.5], [1.62, 4.34, 46.54], [4.5, 4.34, 46.55], [4.44, 1.37, 46.1], [1.56, 1.53, 46.1], [0.0, 2.92, 44.51], [2.88, 5.76, 44.51], [3.14, 3.14, 44.51], [0.25, 5.55, 44.51], [1.55, 1.53, 42.85], [4.43, 1.37, 42.84], [4.51, 4.32, 42.49], [1.63, 4.36, 42.49], [2.87, 2.9, 42.5], [5.75, 0.01, 42.5], [3.15, 2.55, 40.68], [0.28, 0.36, 40.68], [5.36, 2.65, 39.71], [2.48, 0.25, 39.71], [4.24, 4.19, 38.54], [1.36, 4.49, 38.55], [1.36, 1.6, 38.48], [4.24, 1.31, 38.47], [2.48, 3.14, 37.32], [5.36, 5.55, 37.31], [0.27, 3.26, 36.34], [3.16, 5.43, 36.34], [5.75, 2.9, 34.53], [2.87, 0.01, 34.52], [1.63, 1.47, 34.53], [4.51, 1.43, 34.54], [4.43, 4.26, 34.18], [1.55, 4.42, 34.18], [0.0, 0.03, 32.51], [2.88, 2.87, 32.51], [3.14, 0.25, 32.51], [0.25, 2.66, 32.51], [1.56, 4.42, 30.87], [4.44, 4.27, 30.87], [2.87, 0.01, 30.5], [5.75, 2.9, 30.5], [4.5, 1.44, 30.49], [1.62, 1.47, 30.49], [3.1, 5.38, 28.69], [0.2, 3.31, 28.69], [5.73, 5.43, 27.65], [2.86, 3.25, 27.65], [1.51, 4.45, 26.63], [4.39, 4.23, 26.63]], "largest_force_eV_per_A": 0.016}, "notes_on_the_results": {"warnings": ["In the slab of SrBi₂Ta₂O₉, the elements' potentials have shifted from the bulk's by amounts that differ by 0.50 eV, and their mean places its edges.", "SrBi₂Ta₂O₉'s bare levels, and so the dipole, are those of its partly filled plane, and may be far from a real surface's. So may the line-up, where the crystals hardly bond.", "In the joined cell, through much of the slab of SrBi₂Ta₂O₉, some distances between neighbours have changed by about 0.3 Å beyond any strain, so it may no longer have the structure that is named."]}, "run_times": ["structure search with the learned potential PET-MAD and D3 (106 atoms): 366 s on 16 vCPUs (AMD EPYC).", "r²SCAN+rVV10 potentials and edges of a bulk crystal in our DFT code, 2 runs (20 to 28 atoms): 13 to 16 s each on 16 vCPUs (AMD EPYC).", "HSE06 band edges of a bulk crystal in our DFT code, 2 runs (20 to 28 atoms): 32 to 33 s each on 60 vCPUs (AMD EPYC).", "r²SCAN+rVV10 relaxation of a slab in our DFT code, 5 runs (50 to 106 atoms): 55 to 1,656 s each on 16 vCPUs (AMD EPYC, Intel Xeon).", "r²SCAN+rVV10 single point of a slab in our DFT code, 5 runs (50 to 106 atoms): 22 to 277 s each on 16 vCPUs (AMD EPYC, Intel Xeon)."]}